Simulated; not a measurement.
{"formula": "Ti3TaIr12", "space_group": "P4/mmm", "property": "plasma frequency and Fermi velocity", "method": {"name": "r²SCAN", "program": "The DFT code and BoltzTraP2 26.3.1", "known_error": "In our tests on 28 metals, its plasma frequencies missed the measured ones by 13% in the median and were mostly too high, most of all in the magnets Fe and FeSn, at 1.7 and 2.6 times the measured."}, "notes": ["BoltzTraP2 interpolated the bands from 1467 irreducible k-points. The sums over the Fermi surface are at 300 K, without spin–orbit coupling. The plasma frequency is Drude's, unscreened. All electrons are taken to have one mean free path λ, which isn't calculated. Correlations that make electrons heavier are left out."], "values": {"plasma_frequency_eV": 5.28, "rms_fermi_velocity_1e5_m_per_s": 5.3, "resistivity_times_mean_free_path_1e-16_ohm_m2": 10.0, "lowest_plasma_frequency_eV": 4.89, "highest_plasma_frequency_eV": 5.46, "resistivity_times_mean_free_path_along_best_axis_1e-16_ohm_m2": 9.3, "resistivity_times_mean_free_path_along_worst_axis_1e-16_ohm_m2": 11.8}, "structure": {"cell": {"a": 3.865, "c": 15.442}, "sites": [["Ti", "1a", 0, 0, 0], ["Ti", "2g", 0, 0, 0.2472], ["Ta", "1b", 0, 0, 0.5], ["Ir", "1c", 0.5, 0.5, 0], ["Ir", "1d", 0.5, 0.5, 0.5], ["Ir", "2h", 0.5, 0.5, 0.2492], ["Ir", "4i", 0, 0.5, 0.1244], ["Ir", "4i", 0, 0.5, 0.3738]], "relaxed_in": "r²SCAN", "starting_structure": "a guess, made by putting other elements into another crystal's structure, and relaxing or resizing it with learned potentials"}, "ground_state": {"method": "r²SCAN", "program": "dft", "energy_above_hull_meV_per_atom": 0, "magnetic_order": "none"}, "notes_on_the_results": {"notes": ["The plasma frequency is 5.46 eV in the ab plane and 4.89 along c, with a root mean square of 5.28. On their own k-mesh, these sums have 0.55 states per eV and atom at the Fermi level.", "The resistivity times λ is 9.30 × 10⁻¹⁶ Ω m² in the ab plane and 11.8 along c, with a harmonic mean of 10.0."]}, "run_times": {"this_property": ["r²SCAN single point with band energies, 11 runs (16 atoms, 196 k-points): from 9 s (bands at 98 k-points) to 37 s (bands at 320 k-points) on 16 vCPUs (AMD EPYC), summing to 5.0 min.", "BoltzTraP2, band interpolation and Boltzmann transport, 5 runs (16 atoms): from 5 s (17 bands, 44 irreducible k-points) to 25 s (18 bands, 1,467 irreducible k-points) on 4 vCPUs (Intel Xeon), summing to 53 s.", "Together these used 84 vCPU-minutes."]}}